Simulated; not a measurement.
{"material": "P4₂/mnm FeF₂(101) on Cmc2₁ Si₂N₂O(100)", "family": "junctions of semiconductors and insulators", "design": {"substrate": "Si2N2O", "film": "FeF2", "fit": 1}, "method": "One abrupt interface between two stoichiometric slabs in vacuum, at 0 K, with the film strained to the substrate. Indices are on the axes of each space group's standard setting. Each crystal was relaxed beforehand in r²SCAN+rVV10 in VASP. The learned potential PET-MAD ranked its faces and endings, and with D3 chose the arrangement, and but for magnetic metals and some other magnets set the film's thinning and inner displacements and each slab's far face, which DFT holds as they are. r²SCAN+rVV10 in our DFT code (PAW, 480 eV, dipole correction) relaxed up to 6 Å on each side of the interface, and the same atoms of each slab alone, for up to three pairs of endings. The values are those of the pair with the highest work of separation less the cost of its two cuts, which is the potential's less what the bare slabs gain in DFT. That pair's bare substrate is then looked up in a table, made once beforehand, of the slabs that this library's calculations relaxed for the same cut of that face. The lowest in the same cell and on the same k-mesh is taken, unless one on another mesh, or in a smaller cell that tiles this one, is clearly lower. Any with more paired anions is passed over. The table's slab is run as it stands, in this cell and on this k-mesh, and here it's 0.39 J/m² lower than the search's own. So the work of separation, the substrate's bare levels and the dipole are that slab's. The bare film is the search's own, and may not be its lowest. The field that carries the joined cell's band edges to the interface is still fitted with the search's own slab. Band edges are those of the unstrained bulk crystals in HSE06, plus any spin–orbit shift, lined up by the atoms' potentials in each slab's middle, and followed to the interface along any field there.", "check_against_measurements": {"summary": "The valence offsets were compared with published measurements on 103 pairs, whatever face was measured, and the conduction offsets on 40, many of them derived from measured gaps. They were 0.91 and 0.93 eV off (root mean square). Half of the valence offsets were within 0.38 eV, but 19 missed by over 1 eV, and the worst by 3.9 eV. Sorted afterwards, those with a face that is said to be made neutral by a partly filled plane, or with a warning of a field, did no better than predicting no change, and those with a gap of over 6 eV were about 1.2 eV off. The work and the dipole are unchecked. About a fifth of the library was added after this comparison: most of its magnets, ordered alloys and semimetals, every crystal of over 24 atoms, and those with Pr, Nd or a noble gas.", "properties": {"valence offset": {"bar": "missed, with a mean error in a change of 0.92 eV, against a bar of 0.35 and 1.76 for predicting no change", "least_change_taken_as_resolved": "0.95 eV"}, "conduction offset": {"bar": "missed, with a mean error in a change of 0.70 eV, against a bar of 0.35 and 1.42 for predicting no change", "least_change_taken_as_resolved": "0.95 eV"}}}, "warnings": ["HSE06 can miss a magnet's gap by over 1 eV. It makes those of iron(III)'s and chromium(III)'s oxides too wide, and those of manganese(II)'s compounds too narrow.", "Nothing tests how far the two crystals would react in time, or whether this interface could be grown. Other faces, endings or oxygen contents can give very different values."], "caution": "Some of these results are doubtful; see the notes after them.", "substrate": {"formula": "Si2N2O", "space_group": "Cmc2_1", "lattice_lengths_A": [8.874, 5.489, 4.849], "face": "(100)", "cells_in_the_ending": 1, "outer_planes_before_relaxing": "O, Si₂ at 1.6 Å, N₂ at 1.9 Å, N₂ at 2.5 Å (the cut goes through a plane of O₂, and leaves it partly filled, with O)", "on_the_relaxed_bare_face": "each element's outermost atom lies at a depth of 0.0 Å for O, 1.2 Å for Si and 1.4 Å for N", "hse06_gap_eV": 6.65, "r2scan_rvv10_gap_without_spin_orbit_coupling_eV": 5.54, "spin_orbit_coupling_included": false, "bare_ionisation_energy_eV": 8.06, "bare_electron_affinity_eV": 1.41}, "film": {"formula": "FeF2", "space_group": "P4_2/mnm", "lattice_lengths_A": [4.618, 4.618, 3.331], "face": "(101)", "cells_in_the_ending": 1, "outer_planes_before_relaxing": "F₂, Fe₂ at 0.8 Å, F₂ at 1.6 Å, F₂ at 2.7 Å", "on_the_relaxed_bare_face": "each element's outermost atom lies at a depth of 0.0 Å for F and 0.8 Å for Fe", "space_group_note": "The group is that without the spins. The cell was relaxed in a magnetic order of lower symmetry.", "note": "The lattice lengths are the unstrained crystal's, and the bare levels the strained film's.", "hse06_gap_eV": 3.71, "r2scan_rvv10_gap_without_spin_orbit_coupling_eV": 1.29, "spin_orbit_coupling_included": false, "bare_ionisation_energy_eV": 5.99, "bare_electron_affinity_eV": 2.28}, "fit": "1 cell of FeF₂(101) on 1 of Si₂N₂O(100), with [010] along [001], in 26.6 Å² and 104 atoms; the film is strained by +5.0% and −3.6% in the plane and −0.8% along its normal", "values": {"valence_offset_eV": 2.56, "conduction_offset_eV": -0.39, "work_of_separation_J_per_m2": 2.39, "shortest_distance_across_A": 1.64, "interface_dipole_eV": 0.48, "alignment": "straddling (type I), with the lower conduction edge in FeF₂ and the higher valence edge in FeF₂"}, "standard_errors": {}, "definitions": {"valence_offset_eV": "The film's valence edge less the substrate's.", "conduction_offset_eV": "The film's conduction edge less the substrate's.", "work_of_separation_J_per_m2": "The energy to part the interface into two relaxed slabs, with the film still strained.", "shortest_distance_across_A": "The shortest distance between an atom of the substrate and one of the film.", "interface_dipole_eV": "How far joining raises the film's levels against the substrate's, from where a common vacuum level puts them."}, "search": ["the learned potential PET-MAD, with D3's dispersion, relaxed 32 placings, and has a work of separation of 2.76 J/m² for this one, against its own bare slabs", "Si₂N₂O ends, before relaxing and in one cell of its face, in O, Si₂ at 1.6 Å, N₂ at 1.9 Å, N₂ at 2.5 Å (the cut goes through a plane of O₂, and leaves it partly filled, with O)", "FeF₂ ends, before relaxing and in one cell of its face, in F₂, Fe₂ at 0.8 Å, F₂ at 1.6 Å, F₂ at 2.7 Å", "the potential has no spin, and was given Zn in place of Fe"], "other_endings": [], "bonding": "shortest distance across 1.64 Å (F–Si, the film's atom first); contacts within 1.17 times their covalent radii and 0.7 Å of both atoms' shortest: F–Si 3.8 per nm² at 1.64 Å, Fe–O 7.5 per nm² at 2.03–2.08 Å", "magnetism": ["bulk FeF₂ is antiferromagnetic, with 3.7 µB on Fe, which came lowest from 7 collinear starts in VASP's r²SCAN before it was relaxed; longer and non-collinear orders weren't tried, and the real crystal's may differ", "in our DFT code's spheres, which differ from VASP's, its magnetic atoms nearest the interface have 3.3 to 3.4 µB on Fe, against 3.3 µB on Fe at the bare face; inside the slab they have 3.4 µB on Fe", "FeF₂'s cells are counted as magnetic ones, and its slab's moments needn't cancel", "with spins started as in the bulk, the joined cell has 0.0 µB, and its parts 0.0"], "moments_of_the_structures_atoms_bohr_magnetons": [0.0, -0.0, 0.0, -0.0, -0.0, 0.0, -0.0, 0.0, -0.0, 0.0, 0.0, -0.0, -0.0, -0.0, -0.0, -0.0, -0.0, 0.0, -0.0, 0.0, 0.0, -0.0, -0.0, -0.0, 0.0, 0.0, 0.0, 0.0, 0.0, -0.0, -0.0, 0.0, 0.0, 0.0, -0.0, 0.0, 0.0, 0.0, -0.0, -0.0, 0.0, -0.0, 0.0, -0.0, -0.0, -0.0, 0.0, 0.0, 0.0, 0.01, 0.01, -0.01, 3.3, -3.3, -0.02, 0.02, -0.03, 0.03, 3.4, -3.4, -0.02, 0.02, -0.02, 0.02, 3.41, -3.41, -0.01, 0.01, -0.01, 0.01, 3.41, -3.41, -0.01, 0.01, -0.01, 0.01, 3.41, -3.41, -0.01, 0.01, -0.01, 0.01, 3.41, -3.41, -0.01, 0.01, -0.01, 0.01, 3.41, -3.41, -0.01, 0.01, -0.01, 0.01, 3.4, -3.39, -0.0, 0.0, -0.03, 0.01, 3.31, -3.36, -0.01, 0.01], "structure": {"cell_A": [[4.849, 0.0, 0.0], [0.0, 5.489, 0.0], [0.0, 0.0, 60.48]], "symbols": "O Si Si N N N N Si Si O O Si Si N N N N Si Si O O Si Si N N N N Si Si O O Si Si N N N N Si Si O O Si Si N N N N Si Si O F F Fe Fe F F F F Fe Fe F F F F Fe Fe F F F F Fe Fe F F F F Fe Fe F F F F Fe Fe F F F F Fe Fe F F F F Fe Fe F F F F Fe Fe F F", "substrate_atoms": 50, "positions_from_the_learned_potential_A": [[0.34, 1.61, 7.51], [0.06, 1.88, 8.98], [2.4, 3.49, 9.54], [3.22, 2.06, 9.55], [0.76, 3.45, 9.58], [0.75, 0.74, 10.17], [3.2, 4.84, 10.07], [2.41, 0.85, 10.47], [0.03, 4.72, 10.48], [0.22, 4.32, 12.04], [2.71, 1.15, 12.04], [4.85, 4.66, 13.61], [2.42, 0.83, 13.61], [3.17, 4.81, 13.98], [0.75, 0.68, 13.98], [0.75, 3.43, 14.55], [3.17, 2.06, 14.55], [2.42, 3.57, 14.91], [4.85, 1.91, 14.91], [0.25, 1.57, 16.48], [2.68, 3.92, 16.48], [4.85, 1.91, 18.05], [2.42, 3.57, 18.05], [3.17, 2.06, 18.41], [0.75, 3.43, 18.41], [0.75, 0.68, 18.99], [3.17, 4.81, 18.99], [2.42, 0.83, 19.35], [4.85, 4.66, 19.35], [0.25, 4.32, 20.92], [2.68, 1.17, 20.92], [4.85, 4.66, 22.49], [2.42, 0.83, 22.49], [3.17, 4.81, 22.85], [0.75, 0.68, 22.85], [0.75, 3.43, 23.43], [3.17, 2.06, 23.43], [2.42, 3.57, 23.79], [4.85, 1.91, 23.79], [0.26, 1.59, 25.35], [2.67, 3.89, 25.36], [0.02, 1.88, 26.93], [2.45, 3.53, 26.93], [3.2, 2.02, 27.28], [0.78, 3.37, 27.33], [0.79, 0.63, 27.8], [3.2, 4.77, 27.85], [2.45, 0.8, 28.27], [0.02, 4.65, 28.15], [2.65, 1.07, 29.83], [3.31, 4.95, 52.97], [2.8, 2.2, 52.97], [1.98, 0.66, 52.19], [4.13, 3.41, 52.2], [0.36, 1.76, 51.54], [0.9, 4.51, 51.54], [3.32, 3.24, 50.36], [2.78, 0.49, 50.36], [1.81, 4.36, 49.67], [4.29, 1.62, 49.67], [0.37, 0.02, 48.88], [0.88, 2.76, 48.88], [3.25, 1.5, 47.89], [2.85, 4.24, 47.89], [1.84, 2.66, 47.07], [4.26, 5.4, 47.06], [0.42, 3.81, 46.24], [0.83, 1.07, 46.24], [3.25, 5.11, 45.21], [2.85, 2.36, 45.21], [1.84, 0.78, 44.39], [4.26, 3.52, 44.39], [0.42, 1.94, 43.56], [0.83, 4.68, 43.56], [3.25, 3.23, 42.53], [2.85, 0.48, 42.53], [1.84, 4.39, 41.71], [4.26, 1.64, 41.71], [0.42, 0.06, 40.88], [0.83, 2.8, 40.88], [3.25, 1.35, 39.85], [2.85, 4.1, 39.85], [1.84, 2.51, 39.03], [4.26, 5.26, 39.03], [0.42, 3.67, 38.2], [0.83, 0.92, 38.2], [3.25, 4.96, 37.17], [2.85, 2.22, 37.17], [1.84, 0.63, 36.35], [4.26, 3.38, 36.35], [0.42, 1.79, 35.52], [0.83, 4.54, 35.53], [3.27, 3.25, 34.54], [2.83, 0.4, 34.6], [1.82, 4.41, 33.7], [4.31, 1.65, 33.82], [0.36, 0.1, 32.78], [0.8, 2.9, 32.94], [3.0, 1.46, 32.37], [2.73, 4.18, 31.65], [1.84, 2.44, 31.15], [3.96, 0.24, 31.12], [0.22, 4.44, 29.76], [0.17, 1.83, 30.53]], "relaxed_positions_A": [[0.34, 1.61, 7.51], [0.06, 1.88, 8.98], [2.4, 3.49, 9.54], [3.22, 2.06, 9.55], [0.76, 3.45, 9.58], [0.75, 0.74, 10.17], [3.2, 4.84, 10.07], [2.41, 0.85, 10.47], [0.03, 4.72, 10.48], [0.22, 4.32, 12.04], [2.71, 1.15, 12.04], [4.85, 4.66, 13.61], [2.42, 0.83, 13.61], [3.17, 4.81, 13.98], [0.75, 0.68, 13.98], [0.75, 3.43, 14.55], [3.17, 2.06, 14.55], [2.42, 3.57, 14.91], [4.85, 1.91, 14.91], [0.25, 1.57, 16.48], [2.68, 3.92, 16.48], [4.85, 1.91, 18.05], [2.42, 3.57, 18.05], [3.17, 2.06, 18.41], [0.75, 3.43, 18.41], [0.75, 0.68, 18.99], [3.17, 4.81, 18.99], [2.42, 0.83, 19.35], [4.85, 4.66, 19.35], [0.25, 4.32, 20.92], [2.68, 1.17, 20.92], [4.85, 4.66, 22.49], [2.42, 0.83, 22.49], [3.17, 4.81, 22.85], [0.75, 0.68, 22.85], [0.75, 3.43, 23.43], [3.17, 2.06, 23.43], [2.42, 3.57, 23.79], [4.85, 1.91, 23.79], [0.27, 1.57, 25.34], [2.68, 3.9, 25.36], [0.01, 1.86, 26.91], [2.44, 3.51, 26.92], [3.18, 2.0, 27.27], [0.77, 3.35, 27.31], [0.77, 0.61, 27.79], [3.19, 4.74, 27.87], [2.43, 0.78, 28.26], [0.01, 4.62, 28.15], [2.59, 1.06, 29.82], [3.35, 5.13, 53.09], [2.85, 2.39, 53.09], [2.03, 0.84, 52.32], [4.18, 3.59, 52.32], [0.41, 1.94, 51.66], [0.94, 4.69, 51.66], [3.37, 3.42, 50.49], [2.83, 0.67, 50.49], [1.86, 4.54, 49.79], [4.34, 1.8, 49.8], [0.41, 0.2, 49.0], [0.93, 2.94, 49.0], [3.3, 1.68, 48.01], [2.89, 4.42, 48.01], [1.89, 2.84, 47.19], [4.31, 5.58, 47.19], [0.47, 4.0, 46.36], [0.88, 1.25, 46.37], [3.3, 5.29, 45.33], [2.89, 2.54, 45.33], [1.89, 0.96, 44.51], [4.31, 3.7, 44.51], [0.47, 2.12, 43.68], [0.88, 4.86, 43.69], [3.3, 3.41, 42.65], [2.89, 0.67, 42.65], [1.89, 4.57, 41.83], [4.31, 1.83, 41.83], [0.47, 0.24, 41.0], [0.88, 2.98, 41.01], [3.3, 1.53, 39.97], [2.89, 4.28, 39.97], [1.89, 2.69, 39.15], [4.31, 5.44, 39.15], [0.47, 3.85, 38.33], [0.88, 1.11, 38.33], [3.3, 5.15, 37.29], [2.89, 2.4, 37.29], [1.89, 0.81, 36.47], [4.31, 3.56, 36.47], [0.47, 1.97, 35.65], [0.88, 4.72, 35.65], [3.24, 3.34, 34.61], [2.94, 0.51, 34.7], [1.85, 4.47, 33.75], [4.32, 1.7, 33.85], [0.43, 0.07, 32.85], [0.76, 2.9, 32.94], [2.98, 1.47, 32.37], [2.75, 4.16, 31.7], [1.81, 2.44, 31.09], [3.94, 0.18, 31.13], [0.27, 4.37, 29.75], [0.12, 1.75, 30.55]], "largest_force_eV_per_A": 0.057}, "notes_on_the_results": {"warnings": ["Alone, the slab of Si₂N₂O has states deep in its gap, as a face that isn't fully reconstructed does. Its bare levels, the dipole and the work may therefore be far from a real surface's, and so may the line-up where the crystals hardly bond.", "FeF₂'s d shells can be filled in several ways of nearly equal energy, and no lower one was sought, in the bulk or in a slab. Its gap and the work are less sure for that.", "The crystals have begun to react or mix, and the values include that. These atoms have lost at least half of their shortest bonds to their own crystal, and are bonded to the other: 1 F of FeF₂ (from Fe to Si).", "Alone, the slab of Si₂N₂O has rearranged, moving an atom of O by 1.6 Å. Its bare levels are that slab's, and the work is measured against it.", "The method joins the film to the table's slab again only where under 0.5 J/m² of work is left, so this joined cell is the search's own, and may not be the lowest. A lower one would have a higher work, and could have another line-up and dipole.", "The comparison with measurements had each search's own bare slabs and joined cell, so it doesn't test a work that is found this way."]}, "run_times": ["structure search with the learned potential PET-MAD and D3 (104 atoms): 206 s on 16 vCPUs (AMD EPYC).", "r²SCAN+rVV10 potentials and edges of a bulk crystal in our DFT code, 2 runs (6 to 10 atoms): 6 to 12 s each on 16 vCPUs (AMD EPYC).", "HSE06 band edges of a bulk crystal in our DFT code, 2 runs (6 to 10 atoms): 7 to 11 s each on 16 vCPUs (AMD EPYC).", "r²SCAN+rVV10 relaxation of a slab in our DFT code, 3 runs (50 to 104 atoms): 87 to 3,849 s each on 16 vCPUs (Intel Xeon).", "r²SCAN+rVV10 single point of a slab in our DFT code, 3 runs (50 to 104 atoms): 19 to 672 s each on 16 vCPUs (AMD EPYC, Intel Xeon).", "r²SCAN+rVV10 single point of the table's slab in our DFT code (50 atoms): 23 s on 16 vCPUs (AMD EPYC).", "HSE06 band edges of Si₂N₂O, at listed points and over the zone, in our DFT code (10 atoms): 11 s on 16 vCPUs (AMD EPYC).", "HSE06 band edges of FeF₂, at listed points and over the zone, in our DFT code (6 atoms): 15 s on 16 vCPUs (AMD EPYC)."]}